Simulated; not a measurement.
{"material": "P4/nmm Bi₂OS₂(001) on F-43m InAs(100)", "family": "junctions of semiconductors and insulators", "design": {"substrate": "InAs", "film": "Bi2OS2", "fit": 1}, "method": "One abrupt interface between two stoichiometric slabs in vacuum, at 0 K, with the film strained to the substrate. Indices are on the axes of each space group's standard setting. Each crystal was relaxed beforehand in r²SCAN+rVV10 in VASP. The learned potential PET-MAD ranked its faces and endings, and with D3 chose the arrangement, and but for magnetic metals and some other magnets set the film's thinning and inner displacements and each slab's far face, which DFT holds as they are. r²SCAN+rVV10 in our DFT code (PAW, 480 eV, dipole correction) relaxed up to 6 Å on each side of the interface, and the same atoms of each slab alone, for up to three pairs of endings. The values are those of the pair with the highest work of separation less the cost of its two cuts, which is the potential's less what the bare slabs gain in DFT. Band edges are those of the unstrained bulk crystals in HSE06, plus any spin–orbit shift, lined up by the atoms' potentials in each slab's middle, and followed to the interface along any field there. The spin–orbit shifts of InAs and Bi₂OS₂ are HSE06's own, on that build. They're how far the whole zone's edges move, against the mean potential, when the coupling is turned on.", "check_against_measurements": {"summary": "The valence offsets were compared with published measurements on 103 pairs, whatever face was measured, and the conduction offsets on 40, many of them derived from measured gaps. They were 0.91 and 0.93 eV off (root mean square). Half of the valence offsets were within 0.38 eV, but 19 missed by over 1 eV, and the worst by 3.9 eV. Sorted afterwards, those with a face that is said to be made neutral by a partly filled plane, or with a warning of a field, did no better than predicting no change, and those with a gap of over 6 eV were about 1.2 eV off. The work and the dipole are unchecked. About a fifth of the library was added after this comparison: most of its magnets, ordered alloys and semimetals, every crystal of over 24 atoms, and those with Pr, Nd or a noble gas.", "properties": {"valence offset": {"bar": "missed, with a mean error in a change of 0.92 eV, against a bar of 0.35 and 1.76 for predicting no change", "least_change_taken_as_resolved": "0.95 eV"}, "conduction offset": {"bar": "missed, with a mean error in a change of 0.70 eV, against a bar of 0.35 and 1.42 for predicting no change", "least_change_taken_as_resolved": "0.95 eV"}}}, "known_limit": "Our DFT code often warns that a k-mesh, which is shifted off Γ, lacks the crystal's symmetry. For 107 bulk crystals with that warning, the HSE06 gaps were within 0.1 eV of VASP's. Its effect on the slabs is untested.", "warnings": ["Nothing tests how far the two crystals would react in time, or whether this interface could be grown. Other faces, endings or oxygen contents can give very different values."], "caution": "Some of these results are doubtful; see the notes after them.", "substrate": {"formula": "InAs", "space_group": "F-43m", "lattice_lengths_A": [6.088, 6.088, 6.088], "face": "(100)", "cells_in_the_ending": 2, "outer_planes_before_relaxing": "In, As₂ at 1.5 Å", "on_the_relaxed_bare_face": "each element's outermost atom lies at a depth of 0.0 Å for In and 0.2 Å for As", "hse06_gap_eV": 0.27, "r2scan_rvv10_gap_without_spin_orbit_coupling_eV": 0.12, "spin_orbit_coupling_included": true, "bare_ionisation_energy_eV": 4.77, "bare_electron_affinity_eV": 4.5}, "film": {"formula": "Bi2OS2", "space_group": "P4/nmm", "lattice_lengths_A": [3.951, 3.951, 13.92], "face": "(001)", "cells_in_the_ending": 1, "outer_planes_before_relaxing": "S, Bi at 0.4 Å, S at 2.9 Å", "on_the_relaxed_bare_face": "each element's outermost atom lies at a depth of 0.0 Å for S, 0.5 Å for Bi and 5.7 Å for O", "note": "The lattice lengths are the unstrained crystal's, and the bare levels the strained film's.", "hse06_gap_eV": 0.66, "r2scan_rvv10_gap_without_spin_orbit_coupling_eV": 1.16, "spin_orbit_coupling_included": true, "bare_ionisation_energy_eV": 5.42, "bare_electron_affinity_eV": 4.75}, "fit": "5 cells of Bi₂OS₂(001) on 4 of InAs(100), with [2-10] along [01-1], in 74.1 Å² and 164 atoms; the film is strained by −2.5% and −2.5% in the plane and +2.5% along its normal", "values": {"valence_offset_eV": null, "conduction_offset_eV": null, "work_of_separation_J_per_m2": 0.37, "shortest_distance_across_A": 2.84, "interface_dipole_eV": null, "alignment": null}, "standard_errors": {}, "definitions": {"valence_offset_eV": "The film's valence edge less the substrate's.", "conduction_offset_eV": "The film's conduction edge less the substrate's.", "work_of_separation_J_per_m2": "The energy to part the interface into two relaxed slabs, with the film still strained.", "shortest_distance_across_A": "The shortest distance between an atom of the substrate and one of the film.", "interface_dipole_eV": "How far joining raises the film's levels against the substrate's, from where a common vacuum level puts them."}, "search": ["the learned potential PET-MAD, with D3's dispersion, relaxed 32 placings of 2 pairs of endings, and has a work of separation of 0.36 J/m² for this one", "InAs(100) is made neutral by a partly filled outer plane, and ends, before relaxing and in 2 cells of its face, in In, As₂ at 1.5 Å", "Bi₂OS₂ ends, before relaxing and in one cell of its face, in S, Bi at 0.4 Å, S at 2.9 Å"], "other_endings": null, "bonding": "shortest distance across 2.84 Å (S–In, the film's atom first); contacts within 1.17 times their covalent radii and 0.7 Å of both atoms' shortest: S–In 2.7 per nm² at 2.84–2.85 Å", "structure": {"cell_A": [[0.0, 8.609, 0.0], [-8.609, 0.0, 0.0], [0.0, 0.0, 64.0]], "symbols": "In As As In In As As In In As As In In As As In In As As In In As As In In As As In In As As In In As As In In As As In In As As In In As As In In As As In In As As In In As As In In As As In S Bi S Bi O O Bi S Bi S S Bi S Bi O O Bi S Bi S S Bi S Bi O O Bi S Bi S S Bi S Bi O O Bi S Bi S S Bi S Bi O O Bi S Bi S S Bi S Bi O O Bi S Bi S S Bi S Bi O O Bi S Bi S S Bi S Bi O O Bi S Bi S S Bi S Bi O O Bi S Bi S S Bi S Bi O O Bi S Bi S", "substrate_atoms": 64, "positions_from_the_learned_potential_A": [[-4.3, 4.3, 6.94], [-6.79, 4.31, 7.06], [-1.81, 4.31, 7.06], [-2.15, 6.46, 8.66], [-2.15, 2.15, 8.66], [-0.0, 2.15, 10.2], [-8.61, 6.46, 10.2], [-4.3, 4.3, 11.71], [-0.0, 4.3, 11.71], [-6.46, 4.3, 13.23], [-2.15, 4.3, 13.23], [-6.46, 2.15, 14.75], [-2.15, 2.15, 14.75], [-0.0, 2.15, 16.27], [0.0, 6.46, 16.27], [-4.3, 4.3, 17.8], [0.0, 4.3, 17.8], [-6.46, 4.3, 19.32], [-2.15, 4.3, 19.32], [-6.46, 2.15, 20.84], [-6.46, 6.46, 20.84], [0.0, 2.15, 22.36], [0.0, 6.46, 22.36], [-4.3, 4.3, 23.88], [0.0, 4.3, 23.88], [-6.47, 4.28, 25.41], [-2.14, 4.27, 25.38], [-2.17, 6.45, 26.85], [-2.14, 2.14, 26.94], [-0.01, 1.93, 28.57], [-0.06, 6.91, 28.44], [-0.26, 4.43, 28.89], [-8.6, 8.61, 6.94], [-2.49, 0.0, 7.06], [-6.11, 0.0, 7.06], [-6.46, 2.16, 8.66], [-6.46, 6.46, 8.66], [-4.3, 6.45, 10.2], [-4.3, 2.16, 10.2], [-0.0, 8.61, 11.71], [-4.3, 8.61, 11.71], [-2.15, 0.0, 13.23], [-6.46, 8.61, 13.23], [-2.15, 6.46, 14.75], [-6.46, 6.46, 14.75], [-4.3, 6.46, 16.27], [-4.3, 2.15, 16.27], [0.0, 0.0, 17.8], [-4.3, 0.0, 17.8], [-2.15, 0.0, 19.32], [-6.46, 0.0, 19.32], [-2.15, 6.46, 20.84], [-2.15, 2.15, 20.84], [-4.3, 6.46, 22.36], [-4.3, 2.15, 22.36], [0.0, 0.0, 23.88], [-4.3, 0.0, 23.88], [-2.16, 0.01, 25.38], [-6.45, 0.02, 25.41], [-6.45, 2.15, 26.99], [-6.48, 6.46, 26.91], [-4.31, 5.98, 28.43], [-4.26, 2.35, 28.57], [-4.06, 8.45, 28.91], [-5.69, 0.34, 57.06], [-6.56, 6.37, 56.58], [-6.55, 6.36, 54.08], [-5.69, 0.33, 52.69], [-7.42, 8.08, 51.4], [-4.84, 7.22, 51.41], [-6.56, 6.36, 50.12], [-5.7, 0.33, 48.71], [-5.7, 0.33, 46.2], [-6.55, 6.36, 45.72], [-5.69, 0.33, 42.83], [-6.55, 6.36, 42.35], [-6.55, 6.36, 39.84], [-5.69, 0.33, 38.43], [-7.42, 8.08, 37.14], [-4.84, 7.22, 37.14], [-6.56, 6.36, 35.85], [-5.65, 0.27, 34.52], [-5.78, 0.36, 32.04], [-6.55, 6.36, 31.57], [-2.24, 2.06, 57.06], [-3.11, 8.09, 56.58], [-3.11, 8.08, 54.08], [-2.25, 2.06, 52.69], [-3.97, 1.19, 51.4], [-1.39, 0.33, 51.41], [-3.11, 8.08, 50.12], [-2.25, 2.06, 48.71], [-2.25, 2.05, 46.2], [-3.11, 8.08, 45.72], [-2.25, 2.05, 42.83], [-3.11, 8.08, 42.35], [-3.11, 8.08, 39.84], [-2.25, 2.06, 38.43], [-3.97, 1.19, 37.14], [-1.39, 0.33, 37.14], [-3.11, 8.08, 35.85], [-2.25, 2.06, 34.46], [-2.26, 2.07, 31.95], [-3.12, 8.12, 31.45], [-3.97, 5.51, 57.06], [-4.84, 2.92, 56.58], [-4.83, 2.92, 54.08], [-3.97, 5.5, 52.69], [-5.69, 4.64, 51.4], [-3.11, 3.78, 51.41], [-4.83, 2.92, 50.12], [-3.97, 5.5, 48.71], [-3.97, 5.49, 46.2], [-4.83, 2.91, 45.72], [-3.97, 5.5, 42.83], [-4.83, 2.92, 42.35], [-4.83, 2.92, 39.84], [-3.97, 5.5, 38.43], [-5.69, 4.64, 37.14], [-3.11, 3.78, 37.14], [-4.83, 2.92, 35.85], [-3.94, 5.57, 34.42], [-4.02, 5.48, 31.88], [-4.83, 2.92, 32.3], [-0.52, 7.23, 57.06], [-1.39, 4.65, 56.58], [-1.39, 4.64, 54.08], [-0.53, 7.22, 52.69], [-2.25, 6.36, 51.4], [-8.28, 5.5, 51.41], [-1.39, 4.64, 50.12], [-0.53, 7.22, 48.71], [-0.53, 7.22, 46.2], [-1.39, 4.64, 45.72], [-0.52, 7.22, 42.83], [-1.39, 4.64, 42.35], [-1.39, 4.64, 39.84], [-0.53, 7.22, 38.43], [-2.25, 6.36, 37.14], [-8.28, 5.5, 37.14], [-1.39, 4.64, 35.85], [-0.56, 7.15, 34.43], [-0.49, 7.25, 31.9], [-1.37, 4.64, 31.4], [-7.41, 3.79, 57.06], [-8.28, 1.2, 56.58], [-8.28, 1.2, 54.08], [-7.41, 3.78, 52.69], [-0.53, 2.92, 51.4], [-6.56, 2.06, 51.41], [-8.28, 1.19, 50.12], [-7.42, 3.78, 48.71], [-7.42, 3.77, 46.2], [-8.28, 1.19, 45.72], [-7.41, 3.78, 42.83], [-8.27, 1.19, 42.35], [-8.28, 1.19, 39.84], [-7.41, 3.78, 38.43], [-0.53, 2.92, 37.14], [-6.56, 2.06, 37.14], [-8.28, 1.19, 35.85], [-7.47, 3.83, 34.53], [-7.36, 3.75, 32.06], [-8.29, 1.2, 32.31]], "relaxed_positions_A": [[-4.3, 4.3, 6.94], [-6.79, 4.31, 7.06], [-1.81, 4.31, 7.06], [-2.15, 6.46, 8.66], [-2.15, 2.15, 8.66], [-0.0, 2.15, 10.2], [-8.61, 6.46, 10.2], [-4.3, 4.3, 11.71], [0.0, 4.3, 11.71], [-6.46, 4.3, 13.23], [-2.15, 4.3, 13.23], [-6.46, 2.15, 14.75], [-2.15, 2.15, 14.75], [0.0, 2.15, 16.27], [0.0, 6.46, 16.27], [-4.3, 4.3, 17.8], [0.0, 4.3, 17.8], [-6.46, 4.3, 19.32], [-2.15, 4.3, 19.32], [-6.46, 2.15, 20.84], [-6.46, 6.46, 20.84], [0.0, 2.15, 22.36], [0.0, 6.46, 22.36], [-4.3, 4.3, 23.88], [0.0, 4.3, 23.88], [-6.47, 4.29, 25.42], [-2.15, 4.28, 25.38], [-2.17, 6.45, 26.88], [-2.15, 2.14, 26.92], [-0.02, 1.88, 28.57], [-0.04, 6.88, 28.5], [-0.24, 4.39, 28.91], [-8.6, 8.61, 6.94], [-2.49, 0.0, 7.06], [-6.11, 0.0, 7.06], [-6.46, 2.16, 8.66], [-6.46, 6.46, 8.66], [-4.3, 6.45, 10.2], [-4.3, 2.16, 10.2], [0.0, 8.61, 11.71], [-4.3, 8.61, 11.71], [-2.15, 0.0, 13.23], [-6.46, 8.61, 13.23], [-2.15, 6.46, 14.75], [-6.46, 6.46, 14.75], [-4.3, 6.46, 16.27], [-4.3, 2.15, 16.27], [0.0, 0.0, 17.8], [-4.3, 0.0, 17.8], [-2.15, 0.0, 19.32], [-6.46, 0.0, 19.32], [-2.15, 6.46, 20.84], [-2.15, 2.15, 20.84], [-4.3, 6.46, 22.36], [-4.3, 2.15, 22.36], [0.0, 0.0, 23.88], [-4.3, 0.0, 23.88], [-2.16, -0.0, 25.38], [-6.44, 0.01, 25.42], [-6.45, 2.15, 26.99], [-6.48, 6.45, 26.94], [-4.3, 6.01, 28.49], [-4.26, 2.4, 28.57], [-4.09, 8.5, 28.92], [-5.68, 0.36, 57.17], [-6.55, 6.38, 56.69], [-6.55, 6.38, 54.19], [-5.68, 0.35, 52.8], [-7.41, 8.1, 51.51], [-4.83, 7.24, 51.51], [-6.55, 6.38, 50.22], [-5.69, 0.35, 48.81], [-5.69, 0.34, 46.3], [-6.55, 6.37, 45.82], [-5.68, 0.35, 42.93], [-6.55, 6.38, 42.45], [-6.55, 6.38, 39.94], [-5.68, 0.35, 38.53], [-7.41, 8.1, 37.24], [-4.83, 7.24, 37.24], [-6.55, 6.38, 35.95], [-5.66, 0.32, 34.62], [-5.73, 0.36, 32.15], [-6.55, 6.37, 31.7], [-2.24, 2.08, 57.17], [-3.11, 8.11, 56.69], [-3.1, 8.1, 54.19], [-2.24, 2.07, 52.8], [-3.97, 1.21, 51.51], [-1.39, 0.35, 51.51], [-3.11, 8.1, 50.22], [-2.25, 2.07, 48.81], [-2.25, 2.07, 46.3], [-3.1, 8.1, 45.82], [-2.24, 2.07, 42.93], [-3.1, 8.1, 42.45], [-3.1, 8.1, 39.94], [-2.24, 2.07, 38.53], [-3.97, 1.21, 37.24], [-1.39, 0.35, 37.24], [-3.11, 8.1, 35.95], [-2.25, 2.08, 34.55], [-2.25, 2.08, 32.05], [-3.1, 8.13, 31.56], [-3.96, 5.52, 57.17], [-4.83, 2.94, 56.69], [-4.82, 2.93, 54.19], [-3.96, 5.52, 52.8], [-5.69, 4.65, 51.51], [-3.11, 3.79, 51.51], [-4.83, 2.93, 50.22], [-3.97, 5.52, 48.81], [-3.97, 5.51, 46.3], [-4.83, 2.93, 45.82], [-3.96, 5.52, 42.93], [-4.82, 2.93, 42.45], [-4.83, 2.93, 39.94], [-3.96, 5.52, 38.53], [-5.69, 4.65, 37.24], [-3.11, 3.79, 37.24], [-4.83, 2.93, 35.95], [-3.94, 5.57, 34.51], [-3.99, 5.51, 31.98], [-4.84, 2.94, 32.09], [-0.52, 7.25, 57.17], [-1.39, 4.66, 56.69], [-1.38, 4.66, 54.19], [-0.52, 7.24, 52.8], [-2.24, 6.38, 51.51], [-8.27, 5.52, 51.51], [-1.38, 4.65, 50.22], [-0.52, 7.24, 48.81], [-0.52, 7.23, 46.3], [-1.38, 4.65, 45.82], [-0.52, 7.24, 42.93], [-1.38, 4.65, 42.45], [-1.38, 4.65, 39.94], [-0.52, 7.24, 38.53], [-2.24, 6.38, 37.24], [-8.27, 5.52, 37.24], [-1.38, 4.65, 35.95], [-0.55, 7.18, 34.52], [-0.5, 7.24, 31.99], [-1.38, 4.64, 31.52], [-7.4, 3.8, 57.17], [-8.27, 1.22, 56.69], [-8.27, 1.21, 54.19], [-7.41, 3.8, 52.8], [-0.52, 2.93, 51.51], [-6.55, 2.07, 51.51], [-8.27, 1.21, 50.22], [-7.41, 3.79, 48.81], [-7.41, 3.79, 46.3], [-8.27, 1.21, 45.82], [-7.4, 3.79, 42.93], [-8.27, 1.21, 42.45], [-8.27, 1.21, 39.94], [-7.41, 3.8, 38.53], [-0.52, 2.93, 37.24], [-6.55, 2.07, 37.24], [-8.27, 1.21, 35.95], [-7.44, 3.82, 34.62], [-7.37, 3.78, 32.16], [-8.27, 1.21, 32.12]], "largest_force_eV_per_A": 0.024}, "notes_on_the_results": {"warnings": ["InAs's bare levels, and so the dipole, are those of its partly filled plane, and may be far from a real surface's. So may the line-up, where the crystals hardly bond.", "Alone, the slab of InAs has rearranged, moving an atom of In by 1.2 Å, much as in the joined cell. Its bare levels are that slab's, and the work is measured against it.", "The comparison with measurements had no search of the whole zone, and took every spin–orbit shift from r²SCAN, so it doesn't test how the edges of InAs and Bi₂OS₂ are found here."], "why_null": "Values of other_endings, valence_offset_eV, conduction_offset_eV, interface_dipole_eV and alignment that aren't known to be sound are left out."}, "run_times": ["structure search with the learned potential PET-MAD and D3 (164 atoms): 219 s on 16 vCPUs (Intel Xeon).", "r²SCAN+rVV10 potentials and edges of a bulk crystal in our DFT code, 2 runs (2 to 10 atoms): 4 to 5 s each on 16 vCPUs (AMD EPYC).", "HSE06 band edges of a bulk crystal in our DFT code, 2 runs (2 to 10 atoms): 6 to 9 s each on 16 vCPUs (AMD EPYC).", "r²SCAN+rVV10 relaxation of a slab in our DFT code, 5 runs (64 to 164 atoms): 48 to 739 s each on 16 vCPUs (AMD EPYC, Intel Xeon).", "r²SCAN+rVV10 single point of a slab in our DFT code, 2 runs (164 atoms): 231 to 272 s each on 60 vCPUs (AMD EPYC, Intel Xeon).", "r²SCAN+rVV10 single point of a slab in our DFT code, 3 runs (64 to 100 atoms): 75 to 146 s each on 16 vCPUs (AMD EPYC, Intel Xeon).", "HSE06 band edges of InAs, at listed points and over the zone, in our DFT code (2 atoms): 9 s on 16 vCPUs (AMD EPYC).", "HSE06 band edges of InAs over the zone, without and with spin–orbit coupling, each started from r²SCAN, in our DFT code (2 atoms): 99 s on 16 vCPUs (Intel Xeon).", "HSE06 band edges of Bi₂OS₂, at listed points and over the zone, in our DFT code (10 atoms): 23 s on 16 vCPUs (Intel Xeon).", "HSE06 band edges of Bi₂OS₂ over the zone, without and with spin–orbit coupling, each started from r²SCAN, in our DFT code (10 atoms): 63 s on 16 vCPUs (Intel Xeon)."]}